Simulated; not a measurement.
{"subject": "Diffusion of Ge in place of Al, with one Al vacancy, along the Σ3 (111)[1-10] symmetric tilt boundary of IrAl (CsCl type)", "series": ["Vacancies, alone or with a guest, diffusing along the Σ3 (111)[1-10] symmetric tilt boundary of IrAl (CsCl type), in which the moving element changes", "Diffusion of Ge in place of Al, with one Al vacancy, along grain boundaries of IrAl (CsCl type), in which the boundary changes"], "method": "Plane-wave PAW r²SCAN, at a cutoff of 570 eV, with no spin–orbit coupling, zero-point energy, tunnelling or entropy. The periodic cell has 128 sites and one defect, 8.5 Å from its images. Its size is fixed, as are the atoms at its second boundary, 14.5 Å away. The perfect crystal's cell has 128 sites, and meshes that are about as dense. A learned potential proposed the defect's forms and the hops between them, some of several atoms at once, within about 4.5 Å of the boundary. An optimiser of ours then relaxed on r²SCAN's forces the forms that might be lowest, and the forms and saddles of the lowest routes, aiming at 0.03 eV/Å, on 6 k-points and with a Gaussian smearing of 0.25 eV. Those runs had no spin. It passed by those of the host's hops that the potential, corrected by the case's DFT results, put about 0.3 eV or more under their route's top. Hops in which atoms pass from site to site in a ring round the cell, or that take an antisite about half its width from the rest of the defect, were left out. Each relaxed hop was traced from end to end, in steps that move no atom by more than about 1 Å, so a short one may have no points but its ends and its top. No frequencies were calculated. Each energy is a single point on 32 k-points, with a search for lower electronic states, extrapolated from a smearing of 0.15 eV. There the program solves a few k-points and interpolates to the rest, and the search's trials take a coarser mesh. The other methods are such single points on r²SCAN's deciding structures, on 32 k-points, scaled to their own volume of IrAl: PBEsol (330 eV, lengths × 0.9984) and RPBE (330 eV, lengths × 1.0128). Lengths, charges and moments are r²SCAN's. A route is a chain of hops that carries Ge on without end, at least partly along the named direction, and its migration barrier is its highest point over that defect's lowest form. A guest and its vacancy or extra atom travel together, within about half the cell's width, so routes on which they part are left out. Of the host's atoms only Al was sent from site to site, so forms and routes with antisites weren't sought, though any that turned up count. They could raise or lower the barrier. Each migration barrier counts from the lowest state in its own cell, so where the boundary binds the mover it can have a higher one than the crystal and still carry more.", "known_errors": "In random cases without a gap, a second search, twice as hard and on another potential, changed the easiest direction's value by 0.03 eV on average (2% of the mean value), and by over 0.1 eV in 4 of 32, and the other direction's by 0.02 eV on average (1% of the mean value), and by over 0.1 eV in 3 of 32. In tests, mostly of metals' grain boundaries, a new search in a cell of about twice the area changed the easiest direction's value by 0.15 eV on average (8% of the mean value), and by over 0.1 eV in 7 of 12, and the other direction's by 0.13 eV on average (6% of the mean value), and by over 0.1 eV in 3 of 11. One ordered boundary or interface at 0 K isn't a real one, which is more disordered and has many routes. Perfect IrAl is barely stable against vacancies, and in r²SCAN slightly unstable. ", "lab_check": "Too few measurements could be compared to pass or fail our migration barriers in conducting compounds. The mean error of r²SCAN was 1.56 eV for 3 loosely measured activation energies of guests in films of TiN (205% of their size, with all of ours too high). Such measurements disagree widely, and a film may have open gaps between its grains.", "clean_boundary": {"method": "r²SCAN", "crystal": "CsCl type", "sigma": 3, "disorientation_deg": 60.0, "energy_J_m2": 1.556, "excess_volume_A": 0.63, "work_of_separation_J_m2": 3.53, "roomiest_hole_radius_A": 2.11, "roomiest_hole_radius_in_the_bulk_A": 1.67, "repeat_in_coincidence_cells": 1, "found_by": "A search of 949 trials on interatomic potentials, ranked by the learned PET-MAD, varied the grains' slide, the boundary's number of atoms and its repeat, at the crystal's composition. r²SCAN relaxed the lowest candidates, and this is the lowest of those that ended soundly, or the simplest that ties with it."}, "in_the_perfect_crystal": [{"defect": "Ge in place of Al, with one Al vacancy", "searched": {"PET-MAD": {"starts": 20, "forms": 4, "paths": 5}, "r²SCAN": {"forms": 2, "paths": 2}}, "forms": [{"form": "A", "Ge": {"neighbours_A": {"Ir": [2.53, 2.53, 2.53, 2.53, 2.63, 2.63, 2.64, 2.64], "Al": [3.02, 3.02, 3.02, 3.02, 3.13]}, "next_atom_beyond_those_A": 4.12, "Voronoi_volume_A3": 13.7, "from_the_nearest_Al_site_A": 0.11, "Bader_charge_e": 0.7}, "emptiest_Al_site_before_it_was_emptied": {"neighbours_A": {"Ir": [2.59, 2.59, 2.59, 2.59, 2.59, 2.59, 2.59, 2.59], "Al": [2.99, 2.99, 2.99, 2.99, 2.99, 2.99]}, "next_atom_beyond_those_A": 4.23, "Voronoi_volume_A3": 13.4}, "nearest_atom_to_that_site_now_A": 2.6, "Ge_to_that_A": 2.89, "over_the_lowest_form_eV": {"r²SCAN": 0.0}}, {"form": "B", "Ge": {"neighbours_A": {"Ir": [2.55, 2.55, 2.58, 2.58, 2.58, 2.58, 2.6, 2.6], "Al": [3.01, 3.01, 3.01, 3.01, 3.05, 3.05]}, "next_atom_beyond_those_A": 4.21, "Voronoi_volume_A3": 13.3, "from_the_nearest_Al_site_A": 0.03, "Bader_charge_e": 0.72}, "emptiest_Al_site_before_it_was_emptied": {"neighbours_A": {"Ir": [2.59, 2.59, 2.59, 2.59, 2.59, 2.59, 2.59, 2.59], "Al": [2.99, 2.99, 2.99, 2.99, 2.99, 2.99]}, "next_atom_beyond_those_A": 4.23, "Voronoi_volume_A3": 13.4}, "nearest_atom_to_that_site_now_A": 2.6, "Ge_to_that_A": 4.21, "over_the_lowest_form_eV": {"r²SCAN": 0.3}}], "main_hops": [{"hop": 1, "between_forms": ["A", "A"], "atoms_that_move_A": [["Ge", 2.78]], "Ge_at_the_top": {"neighbours_A": {"Ir": [2.3, 2.3, 2.3, 2.3]}, "next_atom_beyond_those_A": 3.33, "Voronoi_volume_A3": 17.2, "Bader_charge_e": 0.8}, "top_over_its_two_ends_eV": {"r²SCAN": [1.65, 1.65]}, "top_over_the_lowest_form_eV": {"r²SCAN": 1.65}}, {"hop": 2, "between_forms": ["A", "B"], "atoms_that_move_A": [["Al", 2.87]], "Al_at_the_top": {"neighbours_A": {"Ir": [2.3, 2.3, 2.31, 2.31]}, "next_atom_beyond_those_A": 3.28, "Voronoi_volume_A3": 17.3, "Bader_charge_e": 2.19}, "top_over_its_two_ends_eV": {"r²SCAN": [2.62, 2.32]}, "top_over_the_lowest_form_eV": {"r²SCAN": 2.62}}], "lowest_route_in_any_direction": {"hops_in_a_repeat": 5, "repeat_A": 2.99, "highest_hop": 2, "migration_barrier_eV": {"r²SCAN": 2.62, "PBEsol": 2.55, "RPBE": 2.31}}}], "at_the_boundary": [{"defect": "Ge in place of Al, with one Al vacancy", "searched": {"PET-MAD": {"starts": 47, "forms": 22, "paths": 45}, "r²SCAN": {"forms": 7, "paths": 4}}, "forms": [{"form": "A", "Ge": {"height_A": 2.04, "neighbours_A": {"Ir": [2.46, 2.53, 2.53, 2.59, 2.59, 2.61, 2.65]}, "next_atom_beyond_those_A": 3.07, "Voronoi_volume_A3": 15.2, "from_the_nearest_Al_site_A": 0.1, "Bader_charge_e": 0.61}, "emptiest_Al_site_before_it_was_emptied": {"height_A": 3.79, "neighbours_A": {"Ir": [2.5, 2.58, 2.58, 2.58, 2.59, 2.6, 2.6, 2.6], "Al": [2.98, 2.98, 2.98, 3.05, 3.05, 3.05]}, "next_atom_beyond_those_A": 4.22, "Voronoi_volume_A3": 13.3}, "nearest_atom_to_that_site_now_A": 2.41, "Ge_to_that_A": 2.96, "over_the_lowest_form_eV": {"r²SCAN": 0.0}}, {"form": "B", "Ge": {"height_A": 1.73, "neighbours_A": {"Ir": [2.47, 2.47, 2.49, 2.66, 2.77, 2.78, 2.92], "Al": [3.08, 3.08]}, "next_atom_beyond_those_A": 3.17, "Voronoi_volume_A3": 16.6, "from_the_nearest_Al_site_A": 0.24, "Bader_charge_e": 0.6}, "emptiest_Al_site_before_it_was_emptied": {"height_A": 0.0, "neighbours_A": {"Ir": [2.76, 2.76, 2.76, 2.76, 2.76, 2.76, 2.97, 2.97], "Al": [3.13, 3.13, 3.13, 3.13, 3.13, 3.13]}, "next_atom_beyond_those_A": 4.23, "Voronoi_volume_A3": 17.4}, "nearest_atom_to_that_site_now_A": 2.78, "Ge_to_that_A": 2.92, "over_the_lowest_form_eV": {"r²SCAN": 0.3}}, {"form": "C", "Ge": {"height_A": 0.15, "neighbours_A": {"Ir": [2.68, 2.68, 2.71, 2.78, 2.78, 2.84, 2.86, 3.16], "Al": [3.12, 3.12, 3.2, 3.26, 3.26]}, "next_atom_beyond_those_A": 4.18, "Voronoi_volume_A3": 18.3, "from_the_nearest_Al_site_A": 0.16, "Bader_charge_e": 0.44}, "emptiest_Al_site_before_it_was_emptied": {"height_A": 1.96, "neighbours_A": {"Ir": [2.53, 2.53, 2.53, 2.65, 2.65, 2.65, 2.7], "Al": [3.05, 3.05, 3.05, 3.13, 3.13, 3.13]}, "next_atom_beyond_those_A": 3.92, "Voronoi_volume_A3": 15.2}, "nearest_atom_to_that_site_now_A": 2.58, "Ge_to_that_A": 3.0, "over_the_lowest_form_eV": {"r²SCAN": 0.52}}, {"form": "D", "Ge": {"height_A": 0.34, "neighbours_A": {"Ir": [2.43, 2.43, 2.62, 2.63, 2.81], "Al": [2.81]}, "next_atom_beyond_those_A": 3.38, "Voronoi_volume_A3": 19.7, "from_the_nearest_Al_site_A": 1.09, "Bader_charge_e": 0.5}, "emptiest_Al_site_before_it_was_emptied": {"height_A": 1.96, "neighbours_A": {"Ir": [2.53, 2.53, 2.53, 2.65, 2.65, 2.65, 2.7], "Al": [3.05, 3.05, 3.05, 3.13, 3.13, 3.13]}, "next_atom_beyond_those_A": 3.92, "Voronoi_volume_A3": 15.2}, "nearest_atom_to_that_site_now_A": 2.15, "Ge_to_that_A": 2.15, "over_the_lowest_form_eV": {"r²SCAN": 0.58}}, {"form": "E", "Ge": {"height_A": 0.0, "neighbours_A": {"Ir": [2.66, 2.66, 2.74, 2.74, 2.75, 2.75, 3.02, 3.02], "Al": [3.11, 3.11, 3.12, 3.12, 3.25, 3.25]}, "next_atom_beyond_those_A": 4.07, "Voronoi_volume_A3": 17.2, "from_the_nearest_Al_site_A": 0.1, "Bader_charge_e": 0.45}, "emptiest_Al_site_before_it_was_emptied": {"height_A": 0.0, "neighbours_A": {"Ir": [2.76, 2.76, 2.76, 2.76, 2.76, 2.76, 2.97, 2.97], "Al": [3.13, 3.13, 3.13, 3.13, 3.13, 3.13]}, "next_atom_beyond_those_A": 4.23, "Voronoi_volume_A3": 17.4}, "nearest_atom_to_that_site_now_A": 2.79, "Ge_to_that_A": 4.22, "over_the_lowest_form_eV": {"r²SCAN": 0.62}}], "main_hops": [{"hop": 1, "between_forms": ["B", "D"], "atoms_that_move_A": [["Ge", 1.92]], "Ge_at_the_top": {"height_A": 0.51, "neighbours_A": {"Ir": [2.41, 2.41]}, "next_atom_beyond_those_A": 2.73, "Voronoi_volume_A3": 19.6, "Bader_charge_e": 0.36}, "top_over_its_two_ends_eV": {"r²SCAN": [0.38, 0.1]}, "top_over_the_lowest_form_eV": {"r²SCAN": 0.68}}, {"hop": 2, "between_forms": ["E", "C"], "atoms_that_move_A": [["Al", 3.04]], "Al_at_the_top": {"height_A": 0.64, "neighbours_A": {"Ir": [2.43, 2.44, 2.82, 2.86, 2.87, 3.11], "Al": [2.83, 2.98], "Ge": [2.99]}, "next_atom_beyond_those_A": 3.7, "Voronoi_volume_A3": 19.8, "Bader_charge_e": 1.96}, "top_over_its_two_ends_eV": {"r²SCAN": [0.72, 0.83]}, "top_over_the_lowest_form_eV": {"r²SCAN": 1.34}}], "lowest_route_along_[1-10]": {"hops_in_a_repeat": 10, "repeat_A": {"[1-10]": 2.12, "[11-2]": 3.67}, "highest_hop": 2, "migration_barrier_eV": {"r²SCAN": 1.34, "PBEsol": 1.42, "RPBE": 1.17}}, "lowest_route_along_[11-2]": {"hops_in_a_repeat": 10, "repeat_A": {"[1-10]": 2.12, "[11-2]": 3.67}, "highest_hop": 2, "migration_barrier_eV": {"r²SCAN": 1.34, "PBEsol": 1.42, "RPBE": 1.17}}}], "result": {"in the perfect crystal": {"migration_barrier_eV": {"r²SCAN": 2.62, "PBEsol": 2.55, "RPBE": 2.31}}, "along [1-10]": {"migration_barrier_eV": {"r²SCAN": 1.34, "PBEsol": 1.42, "RPBE": 1.17}}, "along [11-2]": {"migration_barrier_eV": {"r²SCAN": 1.34, "PBEsol": 1.42, "RPBE": 1.17}}, "easiest_top_over_the_lowest_state_in_the_perfect_crystal_eV": {"r²SCAN": 1.86, "PBEsol": 1.91, "RPBE": 1.62}, "with_the_segregation_energy_counted": {"about": "That difference plus the segregation energy is the change in the activation energy of the flux that this defect carries, while it's dilute and in equilibrium with the perfect crystal. A strongly bound one soon fills its sites, and then gains less. Another defect may carry more."}, "log10_rates": {"about": "The common logarithm of (kT/h) exp(−E/kT), per second, with that migration barrier as E. The prefactor is assumed, and entropies and correlation are left out, so it may be off by a few powers of ten. It's for a defect that is already there.", "at_100_C": {"easiest direction": {"r²SCAN": -5.2, "PBEsol": -6.3, "RPBE": -2.9, "spread": 3.4}, "perfect crystal": {"r²SCAN": -22.5, "PBEsol": -21.5, "RPBE": -18.3, "spread": 4.2}}, "at_400_C": {"easiest direction": {"r²SCAN": 3.1, "PBEsol": 2.5, "RPBE": 4.4, "spread": 1.9}, "perfect crystal": {"r²SCAN": -6.5, "PBEsol": -5.9, "RPBE": -4.1, "spread": 2.4}}}}, "structures": {"of": "Ge in place of Al, with one Al vacancy, at the boundary, relaxed in r²SCAN", "cell_A": [[8.4672, 0.0, 0.0], [4.2336, 7.3328, 0.0], [0.0, 0.0, 28.9184]], "boundary_at_z_A": 14.46, "symbols": "Ir Ir Ir Ir Ir Ir Ir Ir Al Al Al Al Al Al Al Al Al Al Al Al Ir Ir Ir Ir Ir Ir Ir Ir Ir Ir Ir Ir Ir Ir Ir Ir Ir Ir Ir Ir Ir Ir Ir Ir Ir Ir Ir Ir Ir Ir Ir Ir Ir Ir Ir Ir Ir Ir Ir Ir Ir Ir Ir Ir Ir Ir Ir Ir Ir Ir Ir Ir Ir Ir Ir Ir Al Al Al Al Al Al Al Al Al Al Al Al Al Al Al Al Al Al Al Al Al Al Al Al Al Al Al Al Al Al Al Al Al Al Al Al Al Al Al Al Al Al Al Al Al Al Al Al Al Al Ge", "lowest_form_A": [[3.18, 3.06, 1.29], [3.18, 3.06, 27.63], [5.29, 6.72, 1.29], [5.29, 6.72, 27.63], [7.41, 3.06, 1.29], [7.41, 3.06, 27.63], [9.53, 6.72, 1.29], [9.53, 6.72, 27.63], [3.18, 0.61, 0.0], [1.06, 1.83, 1.96], [1.06, 1.83, 26.96], [5.29, 4.28, 0.0], [3.18, 5.5, 1.96], [3.18, 5.5, 26.96], [7.41, 0.61, 0.0], [5.29, 1.83, 1.96], [5.29, 1.83, 26.96], [9.53, 4.28, 0.0], [7.41, 5.5, 1.96], [7.41, 5.5, 26.96], [3.18, 0.61, 2.98], [1.06, 1.83, 4.66], [3.18, 3.06, 6.37], [3.18, 0.61, 8.08], [1.05, 1.84, 9.81], [3.18, 3.06, 11.48], [3.16, 0.62, 13.08], [3.19, 0.61, 15.67], [3.18, 3.05, 17.41], [1.06, 1.83, 19.1], [3.18, 0.61, 20.82], [3.18, 3.06, 22.53], [1.06, 1.83, 24.25], [3.18, 0.61, 25.94], [5.29, 4.28, 2.97], [3.18, 5.5, 4.65], [5.29, 6.72, 6.37], [5.29, 4.28, 8.07], [3.18, 5.5, 9.77], [5.29, 6.72, 11.48], [5.3, 4.28, 13.17], [5.3, 4.28, 15.74], [5.3, 6.72, 17.41], [3.18, 5.5, 19.1], [5.3, 4.28, 20.82], [5.29, 6.72, 22.53], [3.18, 5.5, 24.25], [5.29, 4.28, 25.94], [7.41, 0.61, 2.97], [5.29, 1.83, 4.66], [7.41, 3.06, 6.38], [7.41, 0.6, 8.07], [5.29, 1.84, 9.8], [7.42, 3.05, 11.52], [7.45, 0.64, 13.15], [7.41, 0.61, 15.73], [7.42, 3.06, 17.41], [5.3, 1.83, 19.1], [7.41, 0.61, 20.82], [7.41, 3.06, 22.53], [5.29, 1.83, 24.25], [7.41, 0.61, 25.94], [9.52, 4.28, 2.97], [7.41, 5.5, 4.66], [9.53, 6.72, 6.38], [9.53, 4.28, 8.07], [7.41, 5.5, 9.81], [9.52, 6.73, 11.52], [9.52, 4.22, 13.15], [9.53, 4.28, 15.73], [9.53, 6.72, 17.41], [7.41, 5.5, 19.1], [9.53, 4.28, 20.82], [9.53, 6.72, 22.53], [7.41, 5.5, 24.25], [9.53, 4.28, 25.94], [3.18, 3.06, 3.79], [3.18, 0.61, 5.53], [1.06, 1.83, 7.25], [3.18, 3.01, 8.99], [3.22, 3.08, 14.46], [1.07, 1.83, 16.38], [3.18, 0.61, 18.2], [3.18, 3.05, 19.93], [1.06, 1.83, 21.68], [3.18, 0.61, 23.42], [3.18, 3.06, 25.13], [5.29, 6.72, 3.79], [5.29, 4.28, 5.5], [3.18, 5.5, 7.23], [5.34, 6.75, 8.99], [5.29, 4.28, 10.66], [3.18, 5.5, 12.42], [5.3, 6.69, 14.46], [3.17, 5.5, 16.4], [5.3, 4.28, 18.24], [5.3, 6.72, 19.93], [3.18, 5.5, 21.68], [5.29, 4.28, 23.42], [5.29, 6.72, 25.13], [7.41, 3.06, 3.79], [7.41, 0.61, 5.5], [5.29, 1.83, 7.25], [7.41, 3.06, 9.0], [7.39, 0.6, 10.64], [5.28, 1.82, 12.42], [7.39, 3.08, 14.46], [5.29, 1.82, 16.4], [7.41, 0.61, 18.23], [7.41, 3.06, 19.93], [5.29, 1.83, 21.68], [7.41, 0.61, 23.42], [7.41, 3.06, 25.13], [9.52, 6.72, 3.79], [9.52, 4.28, 5.5], [7.41, 5.51, 7.25], [9.48, 6.75, 9.0], [9.53, 4.31, 10.64], [7.41, 5.52, 12.43], [9.55, 6.72, 14.38], [7.42, 5.51, 16.4], [9.53, 4.28, 18.23], [9.53, 6.72, 19.93], [7.41, 5.5, 21.68], [9.53, 4.28, 23.42], [9.53, 6.72, 25.13], [1.11, 1.81, 12.42]], "top_of_the_easiest_route_A": [[3.18, 3.06, 1.29], [3.18, 3.06, 27.63], [5.29, 6.72, 1.29], [5.29, 6.72, 27.63], [7.41, 3.06, 1.29], [7.41, 3.06, 27.63], [9.53, 6.72, 1.29], [9.53, 6.72, 27.63], [3.18, 0.61, 0.0], [1.06, 1.83, 1.96], [1.06, 1.83, 26.96], [5.29, 4.28, 0.0], [3.18, 5.5, 1.96], [3.18, 5.5, 26.96], [7.41, 0.61, 0.0], [5.29, 1.83, 1.96], [5.29, 1.83, 26.96], [9.53, 4.28, 0.0], [7.41, 5.5, 1.96], [7.41, 5.5, 26.96], [3.18, 0.61, 2.97], [1.06, 1.82, 4.66], [3.18, 3.04, 6.37], [3.19, 0.59, 8.07], [1.07, 1.81, 9.79], [3.2, 3.04, 11.44], [3.35, 0.57, 13.15], [3.12, 0.76, 15.72], [3.16, 3.1, 17.49], [1.05, 1.86, 19.15], [3.17, 0.63, 20.84], [3.17, 3.07, 22.55], [1.06, 1.84, 24.26], [3.17, 0.62, 25.95], [5.29, 4.27, 2.97], [3.18, 5.49, 4.66], [5.3, 6.71, 6.37], [5.3, 4.26, 8.08], [3.19, 5.48, 9.78], [5.31, 6.7, 11.52], [5.28, 4.2, 13.2], [5.27, 4.22, 15.74], [5.29, 6.74, 17.43], [3.16, 5.54, 19.12], [5.29, 4.3, 20.84], [5.29, 6.74, 22.54], [3.17, 5.51, 24.26], [5.29, 4.28, 25.95], [7.41, 0.61, 2.97], [5.3, 1.82, 4.66], [7.42, 3.04, 6.37], [7.42, 0.59, 8.07], [5.31, 1.8, 9.77], [7.42, 3.04, 11.49], [7.25, 0.56, 13.17], [7.43, 0.69, 15.72], [7.4, 3.1, 17.44], [5.29, 1.86, 19.12], [7.4, 0.63, 20.84], [7.4, 3.07, 22.54], [5.29, 1.84, 24.26], [7.41, 0.62, 25.95], [9.53, 4.27, 2.97], [7.41, 5.49, 4.66], [9.53, 6.71, 6.36], [9.54, 4.26, 8.07], [7.42, 5.48, 9.79], [9.54, 6.66, 11.44], [9.58, 4.13, 13.14], [9.53, 4.3, 15.77], [9.52, 6.76, 17.39], [7.41, 5.53, 19.11], [9.52, 4.3, 20.84], [9.52, 6.74, 22.54], [7.41, 5.51, 24.26], [9.52, 4.28, 25.95], [3.18, 3.05, 3.78], [3.18, 0.6, 5.49], [1.07, 1.81, 7.25], [3.19, 3.03, 8.96], [3.16, 0.6, 10.67], [1.06, 1.1, 13.82], [1.03, 1.87, 16.55], [3.17, 0.64, 18.23], [3.17, 3.08, 19.97], [1.05, 1.85, 21.7], [3.17, 0.62, 23.43], [3.17, 3.06, 25.14], [5.3, 6.72, 3.79], [5.3, 4.27, 5.49], [3.19, 5.48, 7.22], [5.3, 6.71, 8.99], [5.31, 4.26, 10.69], [3.19, 5.49, 12.46], [3.2, 5.56, 16.39], [5.29, 4.31, 18.24], [5.29, 6.74, 19.94], [3.17, 5.52, 21.69], [5.29, 4.29, 23.43], [5.29, 6.73, 25.13], [7.41, 3.05, 3.79], [7.42, 0.6, 5.49], [5.3, 1.82, 7.22], [7.42, 3.03, 8.97], [7.45, 0.6, 10.68], [5.31, 1.86, 12.38], [7.43, 3.12, 14.42], [5.3, 1.84, 16.43], [7.4, 0.64, 18.23], [7.4, 3.08, 19.95], [5.29, 1.85, 21.69], [7.4, 0.62, 23.43], [7.41, 3.06, 25.14], [9.53, 6.71, 3.78], [9.53, 4.26, 5.49], [7.41, 5.48, 7.23], [9.54, 6.7, 8.96], [9.54, 4.22, 10.67], [7.42, 5.47, 12.52], [9.53, 6.62, 14.41], [7.36, 5.57, 16.32], [9.52, 4.32, 18.25], [9.52, 6.75, 19.94], [7.4, 5.52, 21.68], [9.52, 4.29, 23.43], [9.52, 6.73, 25.13], [3.17, 3.14, 14.4]]}, "run_times": ["search for forms and paths on the learned potential PET-MAD (127 atoms): 525 s on 16 vCPUs (Intel Xeon).", "force constants on the learned potential PET-MAD, from which DFT's optimiser starts, 4 runs (127 atoms): 29 to 79 s each on 8 vCPUs (AMD EPYC, Intel Xeon).", "r²SCAN relaxations of forms, paths and saddles in the DFT code, 4 runs (127 atoms): 14 to 75 s each on one H100.", "search for forms and paths on the learned potential PET-MAD, 7 runs (127 atoms): 2 to 121 s each on 8 vCPUs (AMD EPYC, Intel Xeon).", "r²SCAN single point, with a search for lower electronic states, in the DFT code, 11 runs (127 atoms): 39 to 50 s each on one H100.", "PBEsol stresses of the perfect crystal, for its lattice, in the DFT code (2 atoms): 8 s on 16 vCPUs (AMD EPYC).", "PBEsol single point, with a search for lower electronic states, in the DFT code, 4 runs (127 atoms): 17 to 20 s each on one H100.", "RPBE stresses of the perfect crystal, for its lattice, in the DFT code (2 atoms): 8 s on 16 vCPUs (AMD EPYC).", "RPBE single point, with a search for lower electronic states, in the DFT code, 4 runs (127 atoms): 18 to 21 s each on one H100.", "r²SCAN single point, with a search for lower electronic states, in the DFT code (128 atoms): 44 s on one H200.", "PBEsol single point, with a search for lower electronic states, in the DFT code (128 atoms): 16 s on one H200.", "RPBE single point, with a search for lower electronic states, in the DFT code (128 atoms): 17 s on one H200.", "r²SCAN relaxations of forms, paths and saddles in the DFT code, 4 runs (127 atoms): 373 to 496 s each on 8 vCPUs (AMD EPYC 9755).", "r²SCAN single point, with a search for lower electronic states, in the DFT code (128 atoms): 322 s on 16 vCPUs (AMD EPYC).", "PBEsol single point, with a search for lower electronic states, in the DFT code (128 atoms): 93 s on 16 vCPUs (AMD EPYC).", "RPBE single point, with a search for lower electronic states, in the DFT code (128 atoms): 83 s on 16 vCPUs (AMD EPYC)."]}